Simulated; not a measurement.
{"formula": "LaAs3O9", "space_group": "C222_1", "property": "effective masses", "method": {"name": "r²SCAN without spin–orbit coupling or phonons, as the bare bands' conductivity masses, averaged over each edge's carriers at 300 K", "program": "The DFT code and BoltzTraP2 26.3.1", "known_error": "We have no test on bands as narrow as its holes', whose masses depend strongly on the functional, and whose real carriers often hop as small polarons, while in our tests the electrons' masses of 12 semiconductors were 8% off HSE06's."}, "notes": ["A carrier's mass is the harmonic mean over directions.", "The distance to the next band is the least at one k-point, among the states within 0.1 eV of the edge.", "Values are capped at 50 mₑ. A heavier mass is only rough, and the interpolation's noise can make it far too light.", "Coordinates of k are in the reciprocal axes of the conventional cell.", "The remaining notes are on the crystal's structure and ground state.", "The gap in r²SCAN is typically 20 to 30% too narrow, by our tests."], "caution": "The crystal's structure or ground state is in some doubt; see the notes after the results.", "values": {"electron_mass_mₑ": 0.68, "electron_masses_by_direction_mₑ": {"along a": 0.59, "along c": 0.69, "along b": 0.79}, "electron_density_of_states_mass_mₑ": 0.66, "effective_density_of_conduction_states_at_300_K_per_cm3": 1.4e+19, "conduction_bottom_at": "Γ", "distance_to_the_next_conduction_band_eV": 0.8, "hole_mass_mₑ": 3.2, "hole_masses_by_direction_mₑ": {"along b": 1.7, "along a": 2.9, "along c": "over 50"}, "hole_density_of_states_mass_mₑ": 7.5, "effective_density_of_valence_states_at_300_K_per_cm3": 5.1e+20, "valence_top_at": "zone-boundary point k = (0, 0, 0.5)", "distance_to_the_next_valence_band_eV": 0.0}, "structure": {"cell": {"a": 9.034, "b": 11.713, "c": 7.653}, "sites": [["La", "4a", 0.1201, 0, 0], ["As", "4a", 0.7478, 0, 0], ["As", "8c", 0.0188, 0.3241, 0.4561], ["O", "4b", 0, 0.3879, 0.25], ["O", "8c", 0.0097, 0.1868, 0.0471], ["O", "8c", 0.1339, 0.3874, 0.9391], ["O", "8c", 0.1485, 0.025, 0.6742], ["O", "8c", 0.1716, 0.3733, 0.5411]], "relaxed_in": "r²SCAN", "starting_structure": "a guess, made by putting other elements into another crystal's structure, and relaxing or resizing it with learned potentials"}, "ground_state": {"method": "r²SCAN", "program": "dft", "energy_above_hull_meV_per_atom": 31, "magnetic_order": "none"}, "notes_on_the_results": {"notes": ["The valence band comes within 0.02 eV of its top at Γ too.", "Holes, whose edge lies at the zone-boundary point k = (0, 0, 0.5): 1.69 mₑ along b, 2.92 along a and 290 along c, with a harmonic mean of 3.20. Their band comes within 0.02 eV of that edge at Γ, where the gap counts as direct. Their density-of-states mass, with all bands and valleys, is 7.50 mₑ. Two bands meet at the edge, to within 5 meV.", "The remaining notes are on the crystal's structure and ground state.", "Learned potentials relaxed some other structures of this formula and put them higher, and DFT didn't calculate them, so one may still be lower."]}, "run_times": {"this_property": ["r²SCAN single point with band energies, 5 runs (26 atoms, 3×3×3 k-mesh): from 16 s (bands at 32 k-points) to 75 s (bands at 320 k-points) on 16 vCPUs (AMD EPYC), summing to 3.9 min.", "r²SCAN single point with band energies (26 atoms, 3×3×3 k-mesh, bands at 1 k-point): 21 s on 4 vCPUs (AMD EPYC).", "BoltzTraP2, band interpolation and Boltzmann transport (26 atoms, 7 bands, 324 irreducible k-points): 3 s on 4 vCPUs (Intel Xeon).", "Together these used 64 vCPU-minutes."]}}